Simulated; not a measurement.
{"formula": "CsLaTe3O8", "space_group": "P-1", "property": "orbital make-up of the electronic states", "method": {"name": "r²SCAN, with Löwdin's projections of the states", "program": "our DFT code", "known_error": "In our tests on 61 crystals, our DFT code and VASP agreed within 0.05 eV on a centre and 1 point on a share nine times in ten, but another choice of orbitals often changes a share by 10 to 60% of itself, and typically moves a centre by 0.1 eV, or by 0.3 for an early metal's d and 0.7 for a metal's p."}, "notes": ["Our DFT code projects the states on free atoms' orbitals, made orthogonal by Löwdin's method, and our own script averages over energy, so counts and shares are approximate.", "A shell's centre is the mean energy of the middle 80% of its filled states, over all its element's atoms, and its marks are the means around their 10% and 90% points. Its count includes its share of the bonds, so a formally empty shell has one too.", "What a shell has below the lowest energy that is counted, as in the 2s bands of N, O and F, is left out, so its count can be short.", "Energies are from the valence-band top, and states are counted down to −12 eV, or −17 for Cs 5p and Te 5s. A shell may have gaps between its marks, so its centre is a mean and needn't be a level. Weight in a distant band can pull a mark far out, and the centre too.", "The shares of the highest filled and the lowest empty state are means over any states that are degenerate with them. Those within 0.3 eV can differ, since a flatter band nearby can outweigh that state.", "The rest of the states lies in shells that aren't named, such as most elements' outer s, or in no orbital, as between the atoms. Most metals' empty p shells aren't projected on, so their neighbours' counts and shares take in part of that weight.", "The empty d shell of Cs isn't projected on, so the other atoms' shares take in part of that weight.", "The d shell of La is wide enough to take in part of the neighbours' states, so its weight in the filled states can be too high.", "The f shell of La is empty in the free atom, so its count is mixed in from other states, and its weight in the filled states depends much on the projection.", "These states are calculated without spin–orbit coupling, which would split Cs 5p and Te 5p.", "The remaining notes are on the crystal's structure and ground state.", "The gap in r²SCAN is typically 20 to 30% too narrow, by our tests."], "values": {"filled_shells": {"Cs 5p": {"electrons_per_atom": 6.0, "centre_eV": -6.37, "lower_mark_eV": -6.6, "upper_mark_eV": -5.8}, "La 5d": {"electrons_per_atom": 1.1, "centre_eV": -2.93, "lower_mark_eV": -6.1, "upper_mark_eV": -1.2}, "La 4f": {"electrons_per_atom": 0.2, "centre_eV": -1.82, "lower_mark_eV": -4.4, "upper_mark_eV": -0.6}, "Te 5s": {"electrons_per_atom": 1.3, "centre_eV": -7.9, "lower_mark_eV": -10.1, "upper_mark_eV": -0.4}, "Te 5p": {"electrons_per_atom": 1.9, "centre_eV": -4.01, "lower_mark_eV": -6.3, "upper_mark_eV": -0.9}, "O 2p": {"electrons_per_atom": 5.0, "centre_eV": -2.25, "lower_mark_eV": -5.4, "upper_mark_eV": -0.7}}, "shares_within_0.3_eV_of_the_valence_band_top_percent": {"O 2p": 68, "Te 5s": 14, "Te 5p": 13, "La 5d": 1, "La 4f": 1, "the rest": 3}, "shares_within_0.3_eV_of_the_conduction_band_bottom_percent": {"Te 5p": 54, "O 2p": 21, "La 5d": 5, "La 4f": 2, "Te 5s": 1, "the rest": 16}, "shares_of_the_highest_filled_state_percent": {"O 2p": 71, "Te 5s": 13, "Te 5p": 12, "La 4f": 1, "the rest": 4}, "shares_of_the_lowest_empty_state_percent": {"Te 5p": 56, "O 2p": 20, "La 5d": 5, "La 4f": 1, "Te 5s": 1, "the rest": 16}}, "structure": {"cell": {"a": 7.442, "b": 7.449, "c": 10.8, "alpha": 110.13, "beta": 90.11, "gamma": 119.01}, "sites": [["Cs", "2i", 0.1402, 0.285, 0.4264], ["La", "1a", 0, 0, 0], ["La", "1f", 0.5, 0, 0.5], ["Te", "2i", 0.0804, 0.6239, 0.1793], ["Te", "2i", 0.4339, 0.8579, 0.8186], ["Te", "2i", 0.4369, 0.3819, 0.8201], ["O", "2i", 0.0508, 0.8439, 0.152], ["O", "2i", 0.1473, 0.7384, 0.3658], ["O", "2i", 0.202, 0.8918, 0.8462], ["O", "2i", 0.2744, 0.5389, 0.7987], ["O", "2i", 0.3081, 0.3542, 0.1528], ["O", "2i", 0.3746, 0.2319, 0.6347], ["O", "2i", 0.3843, 0.7698, 0.1677], ["O", "2i", 0.4086, 0.7785, 0.6342]], "relaxed_in": "r²SCAN", "starting_structure": "a guess, made by putting other elements into another crystal's structure, and relaxing or resizing it with learned potentials"}, "ground_state": {"method": "r²SCAN", "program": "our DFT code", "energy_above_hull_meV_per_atom": 0, "magnetic_order": "none"}, "notes_on_the_results": {"notes": ["The highest energy at which Cs 5p holds most of the states is −6.23 eV, and the next band begins 0.20 eV above that.", "The remaining notes are on the crystal's structure and ground state.", "The crystal's relaxation began in space group P1 with 26 atoms in the primitive cell, and ended within 0.03 Å of the higher symmetry of space group P-1."]}, "run_times": {"this_property": ["Our DFT code, r²SCAN single point with density of states (26 atoms, 60 k-points, 540-point k-mesh for the density of states): 7.4 min on 16 vCPUs (Intel Xeon)."]}}